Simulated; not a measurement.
{"subject": "Segregation of Ta to the (11-24)[1-100] symmetric tilt boundary of Ru (hcp)", "series": ["Guests at the (11-24)[1-100] symmetric tilt boundary of Ru (hcp), in which the guest changes", "Ta at the grain boundaries of Ru (hcp), in which the boundary changes", "Ta at the (11-24)[1-100] symmetric tilt boundary of hcp metals, in which the host changes"], "method": "Plane-wave PAW r²SCAN, at a cutoff of 450 eV, with no spin–orbit coupling, zero-point energy or entropy. The periodic cell has 120 sites and one guest for every 0.65 nm² of the boundary, 8.3 Å from its images. Its size is fixed, and its second boundary, whose atoms are held, is 12.9 Å away. The learned potential PET-MAD proposed forms at the boundary from 20 starts. r²SCAN relaxed 6 of those forms, mostly the likeliest to be lowest. The perfect crystal, in a cell of 96 sites, was searched likewise. The starts had the guest both on sites and in holes, and an atom that it replaces goes to the perfect crystal. A guest beside a vacancy wasn't tried, and a large one may lie lower there. Relaxations ran to 0.015 eV/Å, looser than the program's default, on 6 k-points with a Gaussian smearing of 0.25 eV. Each energy is a single point on 34 k-points, at a smearing of 0.15 eV, with a search for lower electronic states, extrapolated to no smearing. In those the program solves a few k-points and interpolates to the rest, which isn't its default, and the search's trials take a coarser mesh. The other cells' meshes are about as dense. The other methods are such single points on r²SCAN's lowest structures, scaled to their own volume of Ru: PBEsol (360 eV, lengths × 0.9954) and RPBE (360 eV, lengths × 1.0116). Neighbours are an element's atoms up to 1.25 times as far as its nearest. A segregation energy is a form's energy less that of the guest's lowest form in the perfect crystal, so a negative one means that the boundary binds it. Whether the guest would dissolve or precipitate isn't tested.", "known_errors": "In our tests on 14 cases in metals, twice the area moved the lowest segregation energy by 0.04 eV on average (6% of the mean size, and at most 0.20 eV), and the change in the work of separation by 0.05 eV on average (5% of the mean size, and at most 0.39 eV). Harder searches on other potentials found a form over 0.05 eV lower, in the bulk or at the boundary, in none of 40 random cases, and on the faces in 1 of 40.", "lab_check": "This sort missed its lab check, of segregation energies in metals. Differences between guests' enthalpies in one metal were off by 0.43 eV, or 139% of their measured size. The median of three of our higher-energy boundaries stood for a polycrystal. Ours is the lowest site's energy at 0 K, while a measurement is made hot, and averages over many sites.", "clean_boundary": {"method": "r²SCAN", "crystal": "hcp", "disorientation_deg": 76.47, "energy_J_m2": 1.985, "excess_volume_A": 0.33, "work_of_separation_J_m2": 5.03, "roomiest_hole_radius_A": 2.19, "roomiest_hole_radius_in_the_bulk_A": 1.89, "repeat_in_coincidence_cells": 1, "found_by": "A search of 1,062 trials on interatomic potentials, ranked by the learned PET-MAD, varied the grains' slide, the boundary's number of atoms and its repeat, at the crystal's composition. r²SCAN relaxed the lowest candidates, and this is the lowest of those that ended soundly, or the simplest that ties with it."}, "in_the_perfect_crystal": [{"form": "in place of Ru", "r²SCAN": {"site_without_the_guest": {"neighbours": "12 Ru at a mean 2.67 Å", "Voronoi_volume_A3": 13.5}, "guest_to_neighbours_A": {"Ru": [2.68, 2.68, 2.68, 2.68, 2.68, 2.68, 2.74, 2.74, 2.74, 2.74, 2.74, 2.74]}, "guest_Voronoi_volume_A3": 14.0, "largest_move_of_the_host_A": 0.03, "guest_Bader_charge_e": 1.4}}], "at_the_boundary": [{"form": "in place of Ru, on the plane (the roomiest site)", "such_places_per_nm2": 6.2, "r²SCAN": {"site_without_the_guest": {"neighbours": "12 Ru at a mean 2.77 Å", "Voronoi_volume_A3": 15.5}, "guest_to_neighbours_A": {"Ru": [2.74, 2.74, 2.77, 2.77, 2.79, 2.79, 2.82, 2.82, 2.83, 2.83, 2.83, 2.83]}, "guest_Voronoi_volume_A3": 16.0, "largest_move_of_the_host_A": 0.05, "guest_Bader_charge_e": 1.37, "segregation_energy_eV": -0.42}}, {"form": "in place of Ru, 1.8 Å from the plane", "such_places_per_nm2": 12.4, "r²SCAN": {"site_without_the_guest": {"neighbours": "11 Ru at a mean 2.68 Å", "Voronoi_volume_A3": 14.6}, "guest_to_neighbours_A": {"Ru": [2.62, 2.65, 2.66, 2.67, 2.69, 2.75, 2.78, 2.8, 2.9, 2.92, 2.94]}, "guest_Voronoi_volume_A3": 15.6, "largest_move_of_the_host_A": 0.13, "guest_Bader_charge_e": 1.41, "segregation_energy_eV": -0.39}}, {"form": "in place of Ru, 1.2 Å from the plane", "such_places_per_nm2": 12.4, "r²SCAN": {"site_without_the_guest": {"neighbours": "10 Ru at a mean 2.63 Å", "Voronoi_volume_A3": 14.0}, "guest_to_neighbours_A": {"Ru": [2.38, 2.56, 2.59, 2.64, 2.66, 2.68, 2.73, 2.74, 2.82, 2.86]}, "guest_Voronoi_volume_A3": 14.7, "largest_move_of_the_host_A": 0.08, "guest_Bader_charge_e": 1.33, "segregation_energy_eV": -0.08}}, {"form": "in place of Ru, 3.6 Å from the plane (the tightest site)", "such_places_per_nm2": 12.4, "r²SCAN": {"site_without_the_guest": {"neighbours": "12 Ru at a mean 2.67 Å", "Voronoi_volume_A3": 13.4}, "guest_to_neighbours_A": {"Ru": [2.57, 2.62, 2.65, 2.67, 2.69, 2.7, 2.72, 2.73, 2.74, 2.77, 2.8, 2.81]}, "guest_Voronoi_volume_A3": 13.9, "largest_move_of_the_host_A": 0.08, "guest_Bader_charge_e": 1.4, "segregation_energy_eV": -0.04}}, {"form": "in place of Ru, 2.6 Å from the plane", "such_places_per_nm2": 12.4, "r²SCAN": {"site_without_the_guest": {"neighbours": "12 Ru at a mean 2.68 Å", "Voronoi_volume_A3": 13.6}, "guest_to_neighbours_A": {"Ru": [2.55, 2.62, 2.63, 2.71, 2.71, 2.72, 2.74, 2.74, 2.76, 2.77, 2.8, 2.81]}, "guest_Voronoi_volume_A3": 14.1, "largest_move_of_the_host_A": 0.08, "guest_Bader_charge_e": 1.38, "segregation_energy_eV": 0.03}}, {"form": "on a site of Ru, whose atom it has pushed into a hole, 1.2 Å from the plane", "such_places_per_nm2": 12.4, "r²SCAN": {"site_without_the_guest": {"neighbours": "10 Ru at a mean 2.63 Å", "Voronoi_volume_A3": 14.0}, "guest_off_that_site_A": 0.31, "guest_to_neighbours_A": {"Ru": [2.47, 2.49, 2.52, 2.53, 2.62, 2.65, 2.68, 2.79, 2.95, 3.08, 3.09]}, "guest_Voronoi_volume_A3": 14.4, "largest_move_of_the_host_but_for_the_pushed_atom_A": 0.32, "guest_Bader_charge_e": 1.34, "segregation_energy_eV": 1.27}}], "lowest_form": {"segregation_energy_eV": {"r²SCAN": -0.42, "PBEsol": -0.52, "RPBE": -0.42}, "agreement": "The methods agree on the sign. In r²SCAN, PBEsol and RPBE the boundary binds the guest. They span 0.10 eV, or 19% of the largest."}, "cohesion": {"method": "The cell is parted at the weakest cut that was found for the clean boundary (others may be as weak) by 13 Å of vacuum, with a dipole correction, and relaxed. The change in the work of separation is the guest's energy on the faces less that in its lowest form at the boundary (Rice and Wang's measure), so a positive one strengthens it and a negative one embrittles it. This is ideal brittle parting, with no plasticity, and it matters only as far as the guest gathers there. r²SCAN relaxed 4 of the potential's forms on the faces. Some places that would also draw an added Ru atom out of the perfect crystal aren't counted for an added guest.", "lab_check": "This sort passed its lab check, of the sign of a guest's effect on cohesion in metals. Most of those measurements are loose, and the size of the change is unchecked.", "doubts": ["Some of these results are doubtful; see the notes after them."], "with_the_guest_in_its_lowest_form_on_or_just_under_either_face": {"form": "in place of Ru, 1.4 Å beneath the outermost plane of a face", "r²SCAN": {"site_without_the_guest": {"neighbours": "11 Ru at a mean 2.66 Å", "Voronoi_volume_A3": 14.6}, "guest_to_neighbours_A": {"Ru": [2.5, 2.55, 2.62, 2.72, 2.73, 2.75, 2.75, 2.75, 2.76, 2.78, 2.78]}, "guest_Voronoi_volume_A3": 15.2, "largest_move_of_the_host_A": 0.11, "guest_Bader_charge_e": 1.4, "change_in_work_function_eV": 0.01, "segregation_energy_eV": -0.42}, "change_in_work_of_separation_eV_per_guest": {"r²SCAN": 0.0, "PBEsol": 0.02, "RPBE": -0.02}, "at_this_coverage": {"r²SCAN": {"J_m2": 0.0, "percent_of_the_clean_work": 0.0}}, "agreement": "In r²SCAN, PBEsol and RPBE the value is within 0.05 eV of zero."}, "with_the_guest_left_where_that_cut_finds_it": {"form": "in place of Ru, in the outermost plane of a face", "r²SCAN": {"site_without_the_guest": {"neighbours": "6 Ru at a mean 2.60 Å"}, "guest_to_neighbours_A": {"Ru": [2.48, 2.58, 2.6, 2.61, 2.66, 2.78]}, "largest_move_of_the_host_A": 0.08, "guest_Bader_charge_e": 1.08, "change_in_work_function_eV": -0.15, "segregation_energy_eV": -0.34}, "change_in_work_of_separation_eV_per_guest": {"r²SCAN": 0.08, "PBEsol": -0.01, "RPBE": 0.16}, "at_this_coverage": {"r²SCAN": {"J_m2": 0.02, "percent_of_the_clean_work": 0.4}}, "agreement": "In r²SCAN and RPBE it raises the work of this parting, which isn't the easiest. In PBEsol the value is within 0.05 eV of zero. They span 0.17 eV, or 106% of the largest."}, "notes_on_the_results": {"doubts": ["In r²SCAN, on the faces, the cell without the guest is magnetic, which may be an artefact."]}}, "structure": {"about": "The lowest form at the boundary, relaxed in r²SCAN, in Å, from the guest outwards. The boundary is normal to z.", "cell": [[4.684, -6.886, 0.0], [4.684, 6.886, 0.0], [0.0, 0.0, 25.767]], "atoms": "Ta 0.00 0.00 0.00; Ru 0.00 -2.05 -1.81; Ru 0.00 -2.05 1.81; Ru -1.54 1.40 -1.83; Ru -1.54 1.40 1.83; Ru 0.79 0.30 -2.66; Ru 0.79 0.30 2.66; Ru -2.35 -1.03 1.17; Ru -2.35 -1.03 -1.17; Ru 2.36 -1.03 -1.16; Ru 2.36 -1.03 1.16; Ru 0.79 2.45 -1.17; Ru 0.80 2.45 1.17; Ru -1.55 3.40 0.00; Ru -1.54 -3.47 0.00; Ru 3.14 1.40 -1.78; Ru 3.14 1.40 1.78; Ru -1.51 -0.75 -3.55; Ru -1.51 -0.75 3.56; Ru -0.02 2.68 -3.57; Ru -0.02 2.68 3.57; Ru 0.80 -4.47 -1.17; Ru 0.80 -4.47 1.17; Ru -2.29 -3.14 2.64; Ru -2.29 -3.14 -2.64; Ru -3.92 0.30 2.63; Ru -3.92 0.30 -2.63; Ru 2.38 -3.14 -2.62; Ru 2.38 -3.14 2.63; Ru 0.79 -1.82 -4.36; Ru 0.80 -1.82 4.36; Ru 3.17 -0.76 -3.57; Ru 3.17 -0.75 3.57; Ru -0.01 4.85 -1.79; Ru -0.01 4.85 1.79; Ru -2.33 1.63 -4.37; Ru -2.33 1.63 4.37; Ru 2.37 1.63 -4.35; Ru 2.37 1.63 4.35; Ru 0.02 0.57 -5.21; Ru 0.02 0.57 5.21; Ru -0.02 -4.20 3.57; Ru -0.02 -4.20 -3.57; Ru -1.55 -2.88 5.20; Ru -1.55 -2.88 -5.20; Ru -2.33 -0.51 -6.01; Ru -2.33 -0.51 6.01; Ru 2.35 -0.50 -6.02; Ru 2.35 -0.50 6.02; Ru 0.80 5.06 -4.34; Ru 0.80 5.06 4.35; Ru -1.55 4.01 -5.20; Ru -1.55 4.01 5.20; Ru 0.80 2.94 -6.02; Ru 0.80 2.94 6.02; Ru 0.01 6.86 0.00; Ru 0.01 -1.56 -6.89; Ru 0.01 -1.56 6.89; Ru 0.80 -3.95 -6.02; Ru 0.80 -3.95 6.02; Ru -1.54 1.89 -6.88; Ru -1.54 1.89 6.88; Ru 0.79 0.82 -7.71; Ru 0.79 0.82 7.71; Ru 3.15 1.89 -6.88; Ru 3.15 1.89 6.88; Ru 0.02 -6.32 -5.20; Ru 0.03 -6.32 5.20; Ru -2.32 -2.62 -7.70; Ru -2.32 -2.62 7.70; Ru 2.36 -2.62 -7.70; Ru 2.37 -2.62 7.70; Ru -3.89 0.82 -7.70; Ru -3.89 0.82 7.70; Ru -1.55 -0.24 -8.55; Ru -1.55 -0.24 8.55; Ru 0.01 5.33 -6.88; Ru 0.01 5.33 6.88; Ru 3.14 -0.24 -8.55; Ru 3.14 -0.24 8.55; Ru 0.02 3.21 -8.55; Ru 0.02 3.21 8.55; Ru 0.02 -3.68 -8.55; Ru 0.02 -3.68 8.55; Ru 0.84 -1.30 -9.33; Ru 0.84 -1.30 9.33; Ru 2.32 2.14 -9.33; Ru 2.32 2.14 9.33; Ru -2.36 2.14 9.33; Ru -2.36 2.14 -9.33; Ru 0.05 1.08 -10.27; Ru 0.05 1.08 10.27; Ru -1.57 -2.36 -10.27; Ru -1.57 -2.36 10.27; Ru 0.84 5.59 -9.33; Ru 0.84 5.59 9.33; Ru -1.58 4.53 -10.27; Ru -1.57 4.53 10.27; Ru 2.34 -0.02 -11.10; Ru 2.34 -0.02 11.10; Ru -2.34 -0.02 -11.10; Ru -2.34 -0.02 11.10; Ru 0.82 3.42 -11.10; Ru 0.82 3.42 11.10; Ru 0.82 -3.47 -11.10; Ru 0.82 -3.47 11.10; Ru 0.02 -1.04 -11.72; Ru 0.02 -1.04 11.72; Ru 0.05 -5.80 -10.27; Ru 0.05 -5.80 10.27; Ru -1.54 2.40 -11.72; Ru -1.54 2.40 11.72; Ru -1.54 -4.48 -11.72; Ru -1.54 -4.48 11.72; Ru 0.80 1.41 -12.88; Ru 0.01 5.84 -11.72; Ru 0.01 5.84 11.72; Ru -2.33 -2.03 -12.88; Ru 2.35 -2.03 -12.88; Ru 0.80 -5.48 -12.88"}, "run_times": ["relaxations with the learned potential PET-MAD, which propose the guest's sites, 3 runs (96 to 120 atoms): 87 to 176 s each on 16 vCPUs (AMD EPYC).", "r²SCAN relaxation, 12 runs (96 to 121 atoms): 79 to 644 s each on 8 vCPUs (AMD EPYC, Intel Xeon).", "r²SCAN single point, with a search for lower electronic states, in the DFT code, 2 runs (96 atoms): 659 to 825 s each on 8 vCPUs (AMD EPYC).", "PBEsol stresses of the perfect crystal, for its lattice, in the DFT code (2 atoms): 13 s on 16 vCPUs (AMD EPYC).", "PBEsol single point, with a search for lower electronic states, in the DFT code, 2 runs (96 atoms): 295 to 528 s each on 8 vCPUs (AMD EPYC).", "RPBE stresses of the perfect crystal, for its lattice, in the DFT code (2 atoms): 13 s on 16 vCPUs (AMD EPYC).", "RPBE single point, with a search for lower electronic states, in the DFT code, 2 runs (96 atoms): 255 to 564 s each on 8 vCPUs (AMD EPYC).", "r²SCAN single point, with a search for lower electronic states, in the DFT code, 10 runs (120 to 121 atoms): 38 to 142 s each on one H200.", "PBEsol single point, with a search for lower electronic states, in the DFT code, 4 runs (120 atoms): 19 to 29 s each on one H200.", "PBEsol single point, with a search for lower electronic states, in the DFT code (120 atoms): 270 s on 16 vCPUs (AMD EPYC).", "RPBE single point, with a search for lower electronic states, in the DFT code, 4 runs (120 atoms): 20 to 47 s each on one H200.", "RPBE single point, with a search for lower electronic states, in the DFT code (120 atoms): 363 s on 16 vCPUs (AMD EPYC).", "r²SCAN relaxation, 4 runs (120 atoms): 705 to 1,568 s each on 16 vCPUs (AMD EPYC, Intel Xeon).", "r²SCAN relaxation, 2 runs (120 atoms): 26 to 65 s each on one H200."]}